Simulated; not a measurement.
{"formula": "Rh6Pt", "space_group": "C2/m", "property": "plasma frequency and Fermi velocity", "method": {"name": "r²SCAN", "program": "The DFT code and BoltzTraP2 26.3.1", "known_error": "In our tests on 28 metals, its plasma frequencies missed the measured ones by 13% in the median and were mostly too high, most of all in the magnets Fe and FeSn, at 1.7 and 2.6 times the measured."}, "notes": ["The sums over the Fermi surface are at 300 K, without spin–orbit coupling. The plasma frequency is Drude's, unscreened. All electrons are taken to have one mean free path λ, which isn't calculated. Correlations that make electrons heavier are left out."], "caution": "Some of these results are doubtful; see the notes after them.", "values": {"plasma_frequency_eV": 8.07, "rms_fermi_velocity_1e5_m_per_s": 5.15, "resistivity_times_mean_free_path_1e-16_ohm_m2": 4.15, "lowest_plasma_frequency_eV": 7.78, "highest_plasma_frequency_eV": 8.22, "resistivity_times_mean_free_path_along_best_axis_1e-16_ohm_m2": 4.01, "resistivity_times_mean_free_path_along_worst_axis_1e-16_ohm_m2": 4.43}, "structure": {"cell": {"a": 8.545, "b": 3.818, "c": 6.043, "beta": 98.12}, "sites": [["Rh", "4i", 0.1429, 0, 0.4315], ["Rh", "4i", 0.2851, 0, 0.8532], ["Rh", "4i", 0.427, 0, 0.288], ["Pt", "2a", 0, 0, 0]], "relaxed_in": "r²SCAN", "starting_structure": "a guess, made by putting other elements into another crystal's structure, and relaxing or resizing it with learned potentials"}, "ground_state": {"method": "r²SCAN", "program": "dft", "energy_above_hull_meV_per_atom": 0, "magnetic_order": "none"}, "notes_on_the_results": {"notes": ["The plasma frequency is 8.22 eV along b, 8.19 at 3° from [10−1] and 7.78 at 22° from [101], with a root mean square of 8.07. On their own k-mesh, these sums have 1.31 states per eV and atom at the Fermi level.", "The resistivity times λ is 4.01 × 10⁻¹⁶ Ω m² along b, 4.03 at 4° from [10−1] and 4.43 at 24° from [101], with a harmonic mean of 4.15.", "These figures aren't quite converged: between the two densest k-meshes that were used, the lowest, the middle and the highest plasma frequency differ by 0.33, 0.34 and 0.30 eV, and their root mean square by 4%.", "A check of the slopes at some points suggests that the interpolation makes the plasma frequency about 5% too low."]}, "run_times": {"this_property": ["r²SCAN single point with band energies, 23 runs (7 atoms, 480 k-points): from 7 s (bands at 320 k-points) to 20 s (bands at 1,126 k-points) on 16 vCPUs (AMD EPYC), summing to 5.7 min.", "BoltzTraP2, band interpolation and Boltzmann transport, 3 runs (7 atoms): from 6 s (11 bands, 216 irreducible k-points) to 17 s (11 bands, 1,614 irreducible k-points) on 4 vCPUs (Intel Xeon), summing to 32 s.", "BoltzTraP2, band interpolation and Boltzmann transport, 2 runs (7 atoms, 12 bands): 67 s (4,450 irreducible k-points) and 7.8 min (12,389 irreducible k-points) on 32 vCPUs.", "Together these used 6.3 vCPU-hours."]}}